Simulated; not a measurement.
{"property": "how strain changes a point defect's energies", "host": "bcc Nb", "formula": "Nb", "defect": "Cr on a site of Nb", "symbol": "Cr_Nb", "charges": [0], "method": "Plane-wave PAW DFT, as the runs below name it.", "no_result": "It ran out of memory.", "run_times": ["PBEsol relaxation, in the DFT code (128 atoms): 272 s on 32 vCPUs (AMD EPYC).", "PBEsol relaxation and search for lower states of the perfect supercell, in the DFT code (128 atoms): 96 s on 32 vCPUs (AMD EPYC).", "PBEsol relaxation and search for lower states, in the DFT code, in which at least one calculation stopped for want of memory, 2 runs: 448 to 1,436 s each on 32 vCPUs (Intel Xeon)."]}